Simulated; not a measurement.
{"material": "R-3m AgScO₂(01-12) on P4/nmm LaCuOS(001)", "family": "junctions of semiconductors and insulators", "design": {"substrate": "LaCuOS", "film": "AgScO2", "fit": 1}, "method": "One abrupt interface between two stoichiometric slabs in vacuum, at 0 K, with the film strained to the substrate. Indices are on the axes of each space group's standard setting. Each crystal was relaxed beforehand in r²SCAN+rVV10 in VASP. The learned potential PET-MAD ranked its faces and endings, and with D3 chose the arrangement, and but for magnetic metals and some other magnets set the film's thinning and inner displacements and each slab's far face, which DFT holds as they are. r²SCAN+rVV10 in our DFT code (PAW, 480 eV, dipole correction) relaxed up to 6 Å on each side of the interface, and the same atoms of each slab alone, for up to three pairs of endings. The values are those of the pair with the highest work of separation less the cost of its two cuts, which is the potential's less what the bare slabs gain in DFT. Band edges are those of the unstrained bulk crystals in HSE06, plus any spin–orbit shift from r²SCAN in VASP, lined up by the atoms' potentials in each slab's middle, and followed to the interface along any field there.", "check_against_measurements": {"summary": "The valence offsets were compared with published measurements on 103 pairs, whatever face was measured, and the conduction offsets on 40, many of them derived from measured gaps. They were 0.91 and 0.93 eV off (root mean square). Half of the valence offsets were within 0.38 eV, but 19 missed by over 1 eV, and the worst by 3.9 eV. Sorted afterwards, those with a face that is said to be made neutral by a partly filled plane, or with a warning of a field, did no better than predicting no change, and those with a gap of over 6 eV were about 1.2 eV off. The work and the dipole are unchecked. About a fifth of the library was added after this comparison: most of its magnets, ordered alloys and semimetals, every crystal of over 24 atoms, and those with Pr, Nd or a noble gas.", "properties": {"valence offset": {"bar": "missed, with a mean error in a change of 0.92 eV, against a bar of 0.35 and 1.76 for predicting no change", "least_change_taken_as_resolved": "0.95 eV"}, "conduction offset": {"bar": "missed, with a mean error in a change of 0.70 eV, against a bar of 0.35 and 1.42 for predicting no change", "least_change_taken_as_resolved": "0.95 eV"}}}, "known_limit": "Our DFT code often warns that a k-mesh, which is shifted off Γ, lacks the crystal's symmetry. For 107 bulk crystals with that warning, the HSE06 gaps were within 0.1 eV of VASP's. Its effect on the slabs is untested.", "warnings": ["Nothing tests how far the two crystals would react in time, or whether this interface could be grown. Other faces, endings or oxygen contents can give very different values."], "caution": "Some of these results are doubtful; see the notes after them.", "substrate": {"formula": "LaCuOS", "space_group": "P4/nmm", "lattice_lengths_A": [3.965, 3.965, 8.464], "face": "(001)", "cells_in_the_ending": 1, "outer_planes_before_relaxing": "Cu, S at 1.3 Å, La at 3.0 Å (the cut goes through a plane of Cu₂, and leaves it partly filled, with Cu)", "on_the_relaxed_bare_face": "each element's outermost atom lies at a depth of 0.0 Å for Cu, 0.8 Å for S, 2.5 Å for La and 3.8 Å for O", "hse06_gap_eV": 2.86, "r2scan_rvv10_gap_without_spin_orbit_coupling_eV": 1.91, "spin_orbit_coupling_included": true, "bare_ionisation_energy_eV": 5.01, "bare_electron_affinity_eV": 2.16}, "film": {"formula": "AgScO2", "space_group": "R-3m", "lattice_lengths_A": [3.199, 3.199, 18.572], "face": "(01-12)", "cells_in_the_ending": 1, "outer_planes_before_relaxing": "O, AgSc at 0.6 Å, O at 1.2 Å, O at 2.7 Å", "on_the_relaxed_bare_face": "each element's outermost atom lies at a depth of 0.0 Å for O, 0.7 Å for Sc and 0.7 Å for Ag", "note": "The lattice lengths are the unstrained crystal's, and the bare levels the strained film's.", "hse06_gap_eV": 3.52, "r2scan_rvv10_gap_without_spin_orbit_coupling_eV": 2.52, "spin_orbit_coupling_included": true, "bare_ionisation_energy_eV": 6.29, "bare_electron_affinity_eV": 2.77}, "fit": "4 cells of AgScO₂(01-12) on 5 of LaCuOS(001), with [4-1-3-1] along [120], in 78.6 Å² and 232 atoms; the film is strained by −2.0% and −3.0% in the plane and +2.5% along its normal", "values": {"valence_offset_eV": -1.54, "conduction_offset_eV": -0.87, "work_of_separation_J_per_m2": 0.94, "shortest_distance_across_A": 1.95, "interface_dipole_eV": -0.25, "alignment": "staggered (type II), with the lower conduction edge in AgScO₂ and the higher valence edge in LaCuOS"}, "standard_errors": {}, "definitions": {"valence_offset_eV": "The film's valence edge less the substrate's.", "conduction_offset_eV": "The film's conduction edge less the substrate's.", "work_of_separation_J_per_m2": "The energy to part the interface into two relaxed slabs, with the film still strained.", "shortest_distance_across_A": "The shortest distance between an atom of the substrate and one of the film.", "interface_dipole_eV": "How far joining raises the film's levels against the substrate's, from where a common vacuum level puts them."}, "search": ["the learned potential PET-MAD, with D3's dispersion, relaxed 30 placings, and has a work of separation of 1.07 J/m² for this one", "LaCuOS ends, before relaxing and in one cell of its face, in Cu, S at 1.3 Å, La at 3.0 Å (the cut goes through a plane of Cu₂, and leaves it partly filled, with Cu)", "AgScO₂ ends, before relaxing and in one cell of its face, in O, AgSc at 0.6 Å, O at 1.2 Å, O at 2.7 Å"], "other_endings": [], "bonding": "shortest distance across 1.95 Å (O–Cu, the film's atom first); contacts within 1.17 times their covalent radii and 0.7 Å of both atoms' shortest: O–Cu 3.8 per nm² at 1.95–2.05 Å, Ag–Cu 5.1 per nm² at 2.74–2.84 Å, Sc–Cu 1.3 per nm² at 3.09 Å, Sc–S 1.3 per nm² at 3.19 Å", "structure": {"cell_A": [[3.965, 7.929, 0.0], [-7.929, 3.965, 0.0], [0.0, 0.0, 57.6]], "symbols": "Cu S La O O La S Cu Cu S La O O La S Cu Cu S La O O La S Cu Cu S La O O La S Cu Cu S La O O La S Cu Cu S La O O La S Cu Cu S La O O La S Cu Cu S La O O La S Cu Cu S La O O La S Cu Cu S La O O La S Cu Cu S La O O La S Cu Cu S La O O La S Cu Cu S La O O La S Cu Cu S La O O La S Cu Cu S La O O La S Cu O Ag Sc O O Ag Sc O O Ag Sc O O Ag Sc O O Ag Sc O O Ag Sc O O Ag Sc O O Ag Sc O O Ag Sc O O Ag Sc O O Ag Sc O O Ag Sc O O Ag Sc O O Ag Sc O O Ag Sc O O Ag Sc O O Ag Sc O O Ag Sc O O Ag Sc O O Ag Sc O O Ag Sc O O Ag Sc O O Ag Sc O O Ag Sc O O Ag Sc O O Ag Sc O O Ag Sc O O Ag Sc O", "substrate_atoms": 120, "positions_from_the_learned_potential_A": [[-3.97, 3.95, 6.88], [-3.96, 5.94, 7.66], [-1.98, 3.97, 9.41], [-3.96, 3.96, 10.65], [-1.98, 5.95, 10.67], [-3.96, 5.95, 11.93], [-1.98, 3.96, 13.52], [-3.96, 3.96, 14.87], [-1.98, 5.95, 14.87], [-3.96, 5.95, 16.22], [-1.98, 3.96, 17.84], [-3.96, 3.96, 19.1], [-1.98, 5.95, 19.1], [-3.96, 5.95, 20.37], [-1.98, 3.96, 21.99], [-3.96, 3.96, 23.33], [-1.98, 5.95, 23.33], [-3.96, 5.95, 24.68], [-1.98, 3.96, 26.33], [-3.95, 3.97, 27.53], [-1.97, 5.94, 27.58], [-3.96, 5.94, 28.87], [-2.06, 4.07, 30.54], [-1.81, 6.04, 31.53], [-3.97, 7.92, 6.88], [-3.96, 9.9, 7.66], [-1.98, 7.93, 9.41], [-3.96, 7.93, 10.65], [-1.98, 9.91, 10.67], [-3.96, 9.91, 11.93], [-1.98, 7.93, 13.52], [-3.96, 7.93, 14.87], [-1.98, 9.91, 14.87], [-3.96, 9.91, 16.22], [-1.98, 7.93, 17.84], [-3.96, 7.93, 19.1], [-1.98, 9.91, 19.1], [-3.96, 9.91, 20.37], [-1.98, 7.93, 21.99], [-3.96, 7.93, 23.33], [-1.98, 9.91, 23.33], [-3.96, 9.91, 24.68], [-1.98, 7.91, 26.32], [-3.98, 7.92, 27.52], [-1.97, 9.92, 27.51], [-3.94, 9.9, 28.79], [-2.01, 7.94, 30.25], [-2.13, 9.85, 31.29], [3.96, 7.92, 6.88], [0.0, 1.97, 7.66], [-5.94, 3.97, 9.41], [-7.93, 3.96, 10.65], [-5.95, 5.95, 10.67], [0.0, 1.98, 11.93], [-5.95, 3.96, 13.52], [0.0, 0.0, 14.87], [-5.95, 5.95, 14.87], [0.0, 1.98, 16.22], [-5.95, 3.96, 17.84], [0.0, 0.0, 19.1], [-5.95, 5.95, 19.1], [0.0, 1.98, 20.37], [-5.95, 3.96, 21.99], [0.0, 0.0, 23.33], [-5.95, 5.95, 23.33], [0.0, 1.98, 24.68], [-5.94, 3.98, 26.31], [-0.01, 0.01, 27.54], [-5.95, 5.96, 27.58], [-0.0, 1.97, 28.82], [-5.89, 3.92, 30.31], [-6.21, 5.8, 31.4], [-0.01, 3.95, 6.88], [0.0, 5.94, 7.66], [-5.94, 7.93, 9.41], [0.0, 3.96, 10.65], [1.98, 5.95, 10.67], [0.0, 5.95, 11.93], [1.98, 3.96, 13.52], [0.0, 3.96, 14.87], [1.98, 5.95, 14.87], [0.0, 5.95, 16.22], [1.98, 3.96, 17.84], [0.0, 3.96, 19.1], [1.98, 5.95, 19.1], [0.0, 5.95, 20.37], [1.98, 3.96, 21.99], [0.0, 3.96, 23.33], [1.98, 5.95, 23.33], [0.0, 5.95, 24.68], [1.97, 3.97, 26.32], [0.01, 3.97, 27.6], [1.97, 5.95, 27.61], [-0.01, 5.96, 28.87], [-5.85, 7.84, 30.72], [2.24, 5.91, 31.49], [-0.01, 7.92, 6.88], [0.0, 9.9, 7.66], [1.98, 7.93, 9.41], [0.0, 7.93, 10.65], [-1.98, 1.98, 10.67], [-3.96, 1.98, 11.93], [1.98, 7.93, 13.52], [0.0, 7.93, 14.87], [-1.98, 1.98, 14.87], [-3.96, 1.98, 16.22], [1.98, 7.93, 17.84], [0.0, 7.93, 19.1], [-1.98, 1.98, 19.1], [-3.96, 1.98, 20.37], [1.98, 7.93, 21.99], [0.0, 7.93, 23.33], [-1.98, 1.98, 23.33], [-3.96, 1.98, 24.68], [1.97, 7.93, 26.32], [0.02, 7.93, 27.56], [-1.98, 1.98, 27.6], [-3.99, 2.0, 28.83], [1.95, 7.94, 30.74], [-1.92, 2.09, 31.46], [0.02, 4.26, 50.72], [1.85, 4.87, 50.02], [-1.43, 5.43, 50.01], [-2.22, 3.51, 49.45], [-1.09, 5.54, 48.01], [0.74, 6.15, 47.33], [-1.77, 3.66, 47.4], [2.58, 6.76, 46.7], [-1.19, 3.84, 45.33], [0.62, 4.47, 44.68], [3.1, 6.94, 44.68], [2.44, 5.09, 44.03], [-2.42, 5.09, 42.61], [-0.6, 5.71, 41.96], [-5.06, 9.18, 41.96], [1.22, 6.33, 41.31], [2.3, 8.31, 39.89], [-0.84, 3.98, 39.24], [1.64, 6.46, 39.24], [0.98, 4.6, 38.59], [2.16, 6.64, 37.21], [-1.96, 5.25, 36.57], [1.52, 4.77, 36.57], [-0.13, 5.88, 35.91], [1.02, 7.92, 34.49], [-1.11, 0.62, 33.68], [0.29, 6.0, 33.94], [-0.24, 4.21, 33.3], [-6.91, 5.25, 50.72], [-5.09, 5.86, 50.02], [-0.43, 2.45, 50.01], [2.74, 8.47, 49.45], [-0.1, 2.57, 48.01], [-6.2, 7.14, 47.33], [-0.78, 0.69, 47.4], [-4.36, 7.75, 46.7], [-0.2, 0.87, 45.33], [-6.32, 5.46, 44.68], [-3.84, 7.94, 44.68], [-4.5, 6.08, 44.03], [-1.43, 2.11, 42.61], [0.39, 2.74, 41.96], [-4.07, 6.21, 41.96], [-5.72, 7.33, 41.31], [-4.63, 9.31, 39.89], [0.15, 1.01, 39.24], [-5.3, 7.45, 39.24], [-5.96, 5.6, 38.59], [-4.79, 7.62, 37.21], [-0.97, 2.3, 36.53], [-5.42, 5.77, 36.54], [0.87, 2.91, 35.86], [2.03, 4.97, 34.52], [-4.1, 9.53, 33.8], [1.3, 3.11, 33.87], [-7.12, 5.24, 33.1], [-1.96, 10.2, 50.72], [-4.1, 2.89, 50.02], [-3.41, 11.37, 50.01], [-4.2, 9.46, 49.45], [-7.03, 3.56, 48.01], [-5.21, 4.17, 47.33], [-3.75, 9.61, 47.4], [-3.37, 4.78, 46.7], [-3.18, 9.79, 45.33], [-1.36, 10.42, 44.68], [-2.85, 4.96, 44.68], [-3.51, 3.11, 44.03], [3.53, 7.07, 42.61], [-6.55, 3.73, 41.96], [-3.08, 3.23, 41.96], [-4.73, 4.35, 41.31], [-3.64, 6.33, 39.89], [-2.82, 9.93, 39.24], [-4.3, 4.48, 39.24], [-4.96, 2.62, 38.59], [-3.81, 4.64, 37.19], [-3.95, 11.22, 36.54], [-4.43, 2.8, 36.53], [-6.09, 3.89, 35.84], [-4.93, 5.92, 34.48], [-3.05, 6.54, 33.95], [-5.66, 4.05, 33.87], [-2.23, 10.1, 33.22], [-0.97, 7.23, 50.72], [0.86, 7.84, 50.02], [-2.42, 8.4, 50.01], [-3.21, 6.48, 49.45], [-2.08, 8.51, 48.01], [-0.25, 9.12, 47.33], [-2.76, 6.63, 47.4], [-2.38, 1.81, 46.7], [-2.18, 6.82, 45.33], [-0.37, 7.44, 44.68], [-1.86, 1.99, 44.68], [1.45, 8.06, 44.03], [-3.41, 8.06, 42.61], [-1.59, 8.69, 41.96], [1.88, 8.19, 41.96], [0.22, 9.31, 41.31], [-2.65, 3.36, 39.89], [-1.83, 6.96, 39.24], [0.65, 9.43, 39.24], [-0.01, 7.58, 38.59], [-2.81, 1.69, 37.2], [-2.95, 8.24, 36.56], [0.56, 7.76, 36.55], [-1.12, 8.84, 35.86], [-3.96, 2.93, 34.43], [-2.1, 3.55, 33.81], [-0.67, 8.95, 33.9], [-1.22, 7.11, 33.15]], "relaxed_positions_A": [[-3.97, 3.95, 6.88], [-3.96, 5.94, 7.66], [-1.98, 3.97, 9.41], [-3.96, 3.96, 10.65], [-1.98, 5.95, 10.67], [-3.96, 5.95, 11.93], [-1.98, 3.96, 13.52], [-3.96, 3.96, 14.87], [-1.98, 5.95, 14.87], [-3.96, 5.95, 16.22], [-1.98, 3.96, 17.84], [-3.96, 3.96, 19.1], [-1.98, 5.95, 19.1], [-3.96, 5.95, 20.37], [-1.98, 3.96, 21.99], [-3.96, 3.96, 23.33], [-1.98, 5.95, 23.33], [-3.96, 5.95, 24.68], [-1.98, 3.97, 26.31], [-3.95, 3.97, 27.53], [-1.97, 5.94, 27.58], [-3.96, 5.94, 28.87], [-2.04, 4.07, 30.61], [-1.84, 6.08, 31.54], [-3.97, 7.92, 6.88], [-3.96, 9.9, 7.66], [-1.98, 7.93, 9.41], [-3.96, 7.93, 10.65], [-1.98, 9.91, 10.67], [-3.96, 9.91, 11.93], [-1.98, 7.93, 13.52], [-3.96, 7.93, 14.87], [-1.98, 9.91, 14.87], [-3.96, 9.91, 16.22], [-1.98, 7.93, 17.84], [-3.96, 7.93, 19.1], [-1.98, 9.91, 19.1], [-3.96, 9.91, 20.37], [-1.98, 7.93, 21.99], [-3.96, 7.93, 23.33], [-1.98, 9.91, 23.33], [-3.96, 9.91, 24.68], [-1.98, 7.91, 26.29], [-3.98, 7.92, 27.53], [-1.98, 9.92, 27.5], [-3.93, 9.89, 28.78], [-2.0, 7.96, 30.29], [-2.11, 9.86, 31.35], [3.96, 7.92, 6.88], [0.0, 1.97, 7.66], [-5.94, 3.97, 9.41], [-7.93, 3.96, 10.65], [-5.95, 5.95, 10.67], [0.0, 1.98, 11.93], [-5.95, 3.96, 13.52], [0.0, 0.0, 14.87], [-5.95, 5.95, 14.87], [0.0, 1.98, 16.22], [-5.95, 3.96, 17.84], [0.0, 0.0, 19.1], [-5.95, 5.95, 19.1], [0.0, 1.98, 20.37], [-5.95, 3.96, 21.99], [0.0, 0.0, 23.33], [-5.95, 5.95, 23.33], [0.0, 1.98, 24.68], [-5.94, 3.99, 26.29], [-0.01, 0.01, 27.55], [-5.95, 5.96, 27.59], [-0.0, 1.98, 28.81], [-5.89, 3.91, 30.35], [-6.23, 5.76, 31.44], [-0.01, 3.95, 6.88], [0.0, 5.94, 7.66], [-5.94, 7.93, 9.41], [0.0, 3.96, 10.65], [1.98, 5.95, 10.67], [0.0, 5.95, 11.93], [1.98, 3.96, 13.52], [0.0, 3.96, 14.87], [1.98, 5.95, 14.87], [0.0, 5.95, 16.22], [1.98, 3.96, 17.84], [0.0, 3.96, 19.1], [1.98, 5.95, 19.1], [0.0, 5.95, 20.37], [1.98, 3.96, 21.99], [0.0, 3.96, 23.33], [1.98, 5.95, 23.33], [0.0, 5.95, 24.68], [1.97, 3.97, 26.3], [0.0, 3.97, 27.6], [1.97, 5.95, 27.61], [-0.02, 5.97, 28.85], [-5.82, 7.82, 30.84], [2.22, 5.9, 31.52], [-0.01, 7.92, 6.88], [0.0, 9.9, 7.66], [1.98, 7.93, 9.41], [0.0, 7.93, 10.65], [-1.98, 1.98, 10.67], [-3.96, 1.98, 11.93], [1.98, 7.93, 13.52], [0.0, 7.93, 14.87], [-1.98, 1.98, 14.87], [-3.96, 1.98, 16.22], [1.98, 7.93, 17.84], [0.0, 7.93, 19.1], [-1.98, 1.98, 19.1], [-3.96, 1.98, 20.37], [1.98, 7.93, 21.99], [0.0, 7.93, 23.33], [-1.98, 1.98, 23.33], [-3.96, 1.98, 24.68], [1.98, 7.93, 26.29], [0.02, 7.93, 27.55], [-1.98, 1.98, 27.59], [-3.99, 2.0, 28.82], [1.92, 7.93, 30.84], [-1.93, 2.08, 31.48], [-0.0, 4.24, 50.75], [1.82, 4.85, 50.05], [-1.45, 5.41, 50.04], [-2.24, 3.49, 49.48], [-1.11, 5.52, 48.04], [0.71, 6.13, 47.36], [-1.8, 3.64, 47.43], [2.55, 6.75, 46.72], [-1.22, 3.83, 45.36], [0.6, 4.45, 44.71], [3.07, 6.93, 44.71], [2.41, 5.07, 44.06], [-2.45, 5.07, 42.64], [-0.63, 5.7, 41.98], [-5.09, 9.16, 41.99], [1.19, 6.32, 41.34], [2.28, 8.3, 39.91], [-0.86, 3.97, 39.26], [1.62, 6.44, 39.27], [0.96, 4.59, 38.62], [2.16, 6.62, 37.25], [-1.97, 5.24, 36.58], [1.51, 4.76, 36.58], [-0.13, 5.88, 35.94], [1.04, 7.92, 34.54], [-1.09, 0.61, 33.72], [0.32, 6.0, 33.95], [-0.22, 4.2, 33.38], [-6.94, 5.23, 50.75], [-5.11, 5.84, 50.05], [-0.46, 2.44, 50.04], [2.71, 8.45, 49.48], [-0.12, 2.55, 48.04], [-6.22, 7.12, 47.36], [-0.81, 0.67, 47.43], [-4.39, 7.74, 46.72], [-0.23, 0.85, 45.36], [-6.34, 5.44, 44.71], [-3.86, 7.92, 44.71], [-4.52, 6.06, 44.06], [-1.45, 2.1, 42.64], [0.36, 2.72, 41.98], [-4.1, 6.19, 41.99], [-5.75, 7.31, 41.34], [-4.66, 9.29, 39.91], [0.13, 0.99, 39.26], [-5.32, 7.43, 39.27], [-5.98, 5.58, 38.62], [-4.79, 7.61, 37.25], [-0.97, 2.29, 36.53], [-5.43, 5.76, 36.55], [0.87, 2.9, 35.88], [2.05, 4.97, 34.57], [-4.09, 9.54, 33.83], [1.35, 3.12, 33.85], [-7.1, 5.24, 33.16], [-1.99, 10.19, 50.75], [-4.12, 2.87, 50.05], [-3.43, 11.36, 50.04], [-4.23, 9.44, 49.48], [-7.06, 3.54, 48.04], [-5.23, 4.15, 47.36], [-3.78, 9.59, 47.43], [-3.39, 4.76, 46.72], [-3.2, 9.77, 45.36], [-1.39, 10.4, 44.71], [-2.87, 4.95, 44.71], [-3.53, 3.09, 44.06], [3.5, 7.05, 42.64], [-6.58, 3.71, 41.98], [-3.11, 3.22, 41.99], [-4.76, 4.34, 41.34], [-3.67, 6.32, 39.91], [-2.85, 9.91, 39.26], [-4.33, 4.46, 39.27], [-4.99, 2.61, 38.62], [-3.81, 4.64, 37.24], [-3.95, 11.21, 36.55], [-4.43, 2.79, 36.55], [-6.08, 3.88, 35.86], [-4.9, 5.91, 34.53], [-3.05, 6.55, 33.95], [-5.64, 4.04, 33.87], [-2.21, 10.1, 33.28], [-0.99, 7.21, 50.75], [0.83, 7.83, 50.05], [-2.44, 8.38, 50.04], [-3.23, 6.47, 49.48], [-2.1, 8.5, 48.04], [-0.28, 9.1, 47.36], [-2.79, 6.62, 47.43], [-2.4, 1.79, 46.72], [-2.21, 6.8, 45.36], [-0.4, 7.43, 44.71], [-1.88, 1.97, 44.71], [1.42, 8.05, 44.06], [-3.44, 8.04, 42.64], [-1.62, 8.67, 41.98], [1.85, 8.17, 41.99], [0.2, 9.29, 41.34], [-2.68, 3.34, 39.91], [-1.85, 6.94, 39.26], [0.62, 9.42, 39.27], [-0.04, 7.56, 38.62], [-2.81, 1.69, 37.24], [-2.96, 8.23, 36.57], [0.56, 7.75, 36.57], [-1.12, 8.83, 35.89], [-3.95, 2.93, 34.48], [-2.1, 3.55, 33.84], [-0.66, 8.94, 33.91], [-1.21, 7.1, 33.21]], "largest_force_eV_per_A": 0.041}, "notes_on_the_results": {"warnings": ["LaCuOS's bare levels, and so the dipole, are those of its partly filled plane, and may be far from a real surface's. So may the line-up, where the crystals hardly bond.", "In the slab of AgScO₂, the elements' potentials have shifted from the bulk's by amounts that differ by 0.25 eV, and their mean places its edges."]}, "run_times": ["structure search with the learned potential PET-MAD and D3 (232 atoms): 311 s on 16 vCPUs (AMD EPYC).", "r²SCAN+rVV10 potentials and edges of a bulk crystal in our DFT code, 2 runs (4 to 8 atoms): 4 to 5 s each on 16 vCPUs (AMD EPYC).", "HSE06 band edges of a bulk crystal in our DFT code, 2 runs (4 to 8 atoms): 9 s each on 16 vCPUs (AMD EPYC).", "r²SCAN+rVV10 relaxation of a slab in our DFT code, 3 runs (112 to 232 atoms): 51 to 2,000 s each on 16 vCPUs (AMD EPYC, Intel Xeon).", "r²SCAN+rVV10 single point of a slab in our DFT code (232 atoms): 519 s on 60 vCPUs (Intel Xeon).", "r²SCAN+rVV10 single point of a slab in our DFT code, 2 runs (112 to 120 atoms): 79 to 153 s each on 16 vCPUs (AMD EPYC, Intel Xeon)."]}